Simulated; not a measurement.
{"material": "Pbam PbZrO₃(001) on P6₃/mmc YCuO₂(11-20)", "family": "junctions of semiconductors and insulators", "design": {"substrate": "YCuO2", "film": "PbZrO3", "fit": 1}, "method": "One abrupt interface between two stoichiometric slabs in vacuum, at 0 K, with the film strained to the substrate. Indices are on the axes of each space group's standard setting. Each crystal was relaxed beforehand in r²SCAN+rVV10 in VASP. The learned potential PET-MAD ranked its faces and endings, and with D3 chose the arrangement, and but for magnetic metals and some other magnets set the film's thinning and inner displacements and each slab's far face, which DFT holds as they are. r²SCAN+rVV10 in our DFT code (PAW, 480 eV, dipole correction) relaxed up to 6 Å on each side of the interface, and the same atoms of each slab alone, for up to three pairs of endings. The values are those of the pair with the highest work of separation less the cost of its two cuts, which is the potential's less what the bare slabs gain in DFT. Band edges are those of the unstrained bulk crystals in HSE06, plus any spin–orbit shift from r²SCAN in VASP, lined up by the atoms' potentials in each slab's middle, and followed to the interface along any field there.", "check_against_measurements": {"summary": "The valence offsets were compared with published measurements on 103 pairs, whatever face was measured, and the conduction offsets on 40, many of them derived from measured gaps. They were 0.91 and 0.93 eV off (root mean square). Half of the valence offsets were within 0.38 eV, but 19 missed by over 1 eV, and the worst by 3.9 eV. Sorted afterwards, those with a face that is said to be made neutral by a partly filled plane, or with a warning of a field, did no better than predicting no change, and those with a gap of over 6 eV were about 1.2 eV off. The work and the dipole are unchecked. About a fifth of the library was added after this comparison: most of its magnets, ordered alloys and semimetals, every crystal of over 24 atoms, and those with Pr, Nd or a noble gas.", "properties": {"valence offset": {"bar": "missed, with a mean error in a change of 0.92 eV, against a bar of 0.35 and 1.76 for predicting no change", "least_change_taken_as_resolved": "0.95 eV"}, "conduction offset": {"bar": "missed, with a mean error in a change of 0.70 eV, against a bar of 0.35 and 1.42 for predicting no change", "least_change_taken_as_resolved": "0.95 eV"}}}, "warnings": ["Only those faces of PbZrO₃ that have small cells were tried, so it may have one of lower energy.", "Nothing tests how far the two crystals would react in time, or whether this interface could be grown. Other faces, endings or oxygen contents can give very different values."], "substrate": {"formula": "YCuO2", "space_group": "P6_3/mmc", "lattice_lengths_A": [3.519, 3.519, 11.347], "face": "(11-20)", "cells_in_the_ending": 1, "outer_planes_before_relaxing": "Y₂Cu₂O₄, Y₂Cu₂O₄ at 1.8 Å", "on_the_relaxed_bare_face": "each element's outermost atom lies at a depth of 0.0 Å for O, 0.1 Å for Y and 0.1 Å for Cu", "hse06_gap_eV": 3.93, "r2scan_rvv10_gap_without_spin_orbit_coupling_eV": 2.94, "spin_orbit_coupling_included": true, "bare_ionisation_energy_eV": 4.9, "bare_electron_affinity_eV": 0.97}, "film": {"formula": "PbZrO3", "space_group": "Pbam", "lattice_lengths_A": [5.88, 11.804, 8.193], "face": "(001)", "cells_in_the_ending": 1, "outer_planes_before_relaxing": "O₄, Zr₄O₄ at 0.5 Å, Pb₄O₄ at 2.4 Å", "on_the_relaxed_bare_face": "each element's outermost atom lies at a depth of 0.0 Å for O, 0.5 Å for Zr and 1.9 Å for Pb", "note": "The lattice lengths are the unstrained crystal's, and the bare levels the strained film's.", "hse06_gap_eV": 3.53, "r2scan_rvv10_gap_without_spin_orbit_coupling_eV": 3.12, "spin_orbit_coupling_included": true, "bare_ionisation_energy_eV": 5.8, "bare_electron_affinity_eV": 2.27}, "fit": "1 cell of PbZrO₃(001) on 1 of YCuO₂(11-20), with [100] along [1-100], in 69.2 Å² and 208 atoms; the film is strained by +3.6% and −3.9% in the plane and +0.7% along its normal", "values": {"valence_offset_eV": -0.82, "conduction_offset_eV": -1.22, "work_of_separation_J_per_m2": 1.85, "shortest_distance_across_A": 2.24, "interface_dipole_eV": 0.08, "alignment": "staggered (type II), with the lower conduction edge in PbZrO₃ and the higher valence edge in YCuO₂"}, "standard_errors": {"work_of_separation_J_per_m2": 0.01, "valence_offset_eV": 0.01, "conduction_offset_eV": 0.01, "interface_dipole_eV": 0.07}, "definitions": {"valence_offset_eV": "The film's valence edge less the substrate's.", "conduction_offset_eV": "The film's conduction edge less the substrate's.", "work_of_separation_J_per_m2": "The energy to part the interface into two relaxed slabs, with the film still strained.", "shortest_distance_across_A": "The shortest distance between an atom of the substrate and one of the film.", "interface_dipole_eV": "How far joining raises the film's levels against the substrate's, from where a common vacuum level puts them.", "standard_errors": "Rough allowances for tied endings, a field in a slab, charge in r²SCAN's bands or a semimetal's gap on the k-mesh. They aren't statistical, and leave out the method's own error."}, "search": ["the learned potential PET-MAD, with D3's dispersion, relaxed 30 placings of 3 pairs of endings, and has a work of separation of 1.88 J/m² for this one", "YCuO₂ ends, before relaxing and in one cell of its face, in Y₂Cu₂O₄, Y₂Cu₂O₄ at 1.8 Å", "PbZrO₃ ends, before relaxing and in one cell of its face, in O₄, Zr₄O₄ at 0.5 Å, Pb₄O₄ at 2.4 Å"], "other_endings": ["in the same DFT with PbZrO₃ ending in Zr₄O₄, O₄ at 0.5 Å, Pb₄O₄ at 2.3 Å, which ranks 0.02 J/m² behind: valence offset −0.81 eV, conduction offset −1.20 eV, dipole +0.21 eV and work of separation 1.83 J/m², with a bare ionisation energy of 5.92 eV for PbZrO₃ and Zr–O nearest across (its joined cell's furthest atom, of O, moved 0.67 Å)", "in the same DFT with PbZrO₃ ending in Pb₄O₄, Zr₄O₄ at 1.9 Å, O₄ at 2.3 Å, which ranks 0.68 J/m² behind: valence offset −0.29 eV, conduction offset −0.68 eV, dipole +0.10 eV and work of separation 1.17 J/m², with a bare ionisation energy of 5.29 eV for PbZrO₃ and O–Y nearest across (its joined cell's furthest atom, of O, moved 0.48 Å)", "another pair of endings ties with the first, in this ranking or in the potential's alone, so its values could have come first"], "bonding": "shortest distance across 2.24 Å (Zr–O, the film's atom first); contacts within 1.17 times their covalent radii and 0.7 Å of both atoms' shortest: Zr–O 5.8 per nm² at 2.24–2.28 Å, O–Y 5.8 per nm² at 2.32–2.37 Å, Zr–Cu 2.9 per nm² at 3.09–3.10 Å", "structure": {"cell_A": [[6.095, 0.0, 0.0], [0.0, 11.347, 0.0], [0.0, 0.0, 56.0]], "symbols": "Y Y Cu Cu O O O O Y Y Cu Cu O O O O Y Y Cu Cu O O O O Y Y Cu Cu O O O O Y Y Cu Cu O O O O Y Y Cu Cu O O O O Y Y Cu Cu O O O O Y Y Cu Cu O O O O Y Y Cu Cu O O O O Y Y Cu Cu O O O O Y Y Cu Cu O O O O Pb Pb Pb Pb O O O O O O O O Zr Zr Zr Zr O O O O Pb Pb Pb Pb O O O O O O O O Zr Zr Zr Zr O O O O Pb Pb Pb Pb O O O O O O O O Zr Zr Zr Zr O O O O Pb Pb Pb Pb O O O O O O O O Zr Zr Zr Zr O O O O Pb Pb Pb Pb O O O O O O O O Zr Zr Zr Zr O O O O Pb Pb Pb Pb O O O O O O O O Zr Zr Zr Zr O O O O", "substrate_atoms": 88, "positions_from_the_learned_potential_A": [[6.09, 11.34, 6.83], [6.09, 5.68, 6.83], [4.25, 2.83, 6.87], [1.86, 8.5, 6.87], [4.21, 1.04, 6.76], [1.87, 10.29, 6.78], [1.88, 6.71, 6.77], [4.22, 4.62, 6.77], [3.05, 11.35, 8.33], [3.05, 5.67, 8.33], [0.94, 2.84, 8.47], [5.14, 8.51, 8.47], [0.99, 1.04, 8.43], [5.1, 10.31, 8.43], [5.1, 6.71, 8.43], [0.99, 4.64, 8.43], [6.09, 0.0, 10.22], [6.09, 5.67, 10.22], [4.07, 2.84, 10.16], [2.03, 8.51, 10.16], [4.06, 1.02, 10.18], [2.03, 10.32, 10.18], [2.03, 6.69, 10.18], [4.06, 4.65, 10.18], [3.05, 0.0, 11.94], [3.05, 5.67, 11.94], [1.02, 2.84, 11.94], [5.08, 8.51, 11.94], [1.02, 1.02, 11.94], [5.08, 10.32, 11.94], [5.08, 6.7, 11.94], [1.02, 4.65, 11.94], [6.09, 0.0, 13.7], [6.09, 5.67, 13.7], [4.06, 2.84, 13.7], [2.03, 8.51, 13.7], [4.06, 1.02, 13.7], [2.03, 10.32, 13.7], [2.03, 6.7, 13.7], [4.06, 4.65, 13.7], [3.05, 0.0, 15.46], [3.05, 5.67, 15.46], [1.02, 2.84, 15.46], [5.08, 8.51, 15.46], [1.02, 1.02, 15.46], [5.08, 10.32, 15.46], [5.08, 6.7, 15.46], [1.02, 4.65, 15.46], [6.09, 0.0, 17.22], [6.09, 5.67, 17.22], [4.06, 2.84, 17.22], [2.03, 8.51, 17.22], [4.06, 1.02, 17.22], [2.03, 10.32, 17.22], [2.03, 6.7, 17.22], [4.06, 4.65, 17.22], [3.05, 0.0, 18.98], [3.05, 5.67, 18.98], [1.02, 2.84, 18.98], [5.08, 8.51, 18.98], [1.02, 1.02, 18.98], [5.08, 10.32, 18.98], [5.08, 6.7, 18.98], [1.02, 4.65, 18.98], [6.09, 0.0, 20.75], [0.0, 5.68, 20.76], [4.08, 2.84, 20.74], [2.02, 8.51, 20.74], [4.07, 1.03, 20.72], [2.02, 10.31, 20.72], [2.03, 6.7, 20.73], [4.07, 4.64, 20.72], [3.05, 11.34, 22.47], [3.05, 5.67, 22.47], [0.98, 2.84, 22.51], [5.13, 8.51, 22.51], [0.98, 1.03, 22.53], [5.11, 10.32, 22.53], [5.12, 6.7, 22.54], [0.98, 4.65, 22.53], [6.09, 0.0, 24.34], [0.01, 5.68, 24.34], [4.0, 2.82, 24.14], [2.1, 8.49, 24.13], [3.98, 0.98, 24.22], [2.1, 10.33, 24.2], [2.12, 6.66, 24.22], [4.0, 4.66, 24.21], [2.59, 2.54, 48.85], [0.78, 5.71, 49.23], [5.64, 0.18, 48.85], [3.83, 8.36, 49.24], [2.86, 6.41, 48.71], [0.24, 2.33, 48.88], [5.9, 7.66, 48.71], [3.29, 0.39, 48.88], [1.23, 4.52, 47.3], [4.28, 9.54, 47.29], [1.25, 10.07, 47.06], [4.3, 4.0, 47.06], [0.06, 8.42, 46.78], [2.95, 11.18, 46.93], [6.0, 2.89, 46.93], [3.1, 5.65, 46.78], [1.52, 7.13, 46.27], [1.93, 1.69, 46.8], [4.98, 1.03, 46.8], [4.56, 6.94, 46.27], [2.77, 2.67, 44.77], [0.3, 5.68, 44.77], [5.82, 0.05, 44.77], [3.35, 8.4, 44.77], [2.73, 5.19, 44.76], [0.29, 2.97, 44.85], [5.78, 8.88, 44.76], [3.34, 11.1, 44.85], [1.69, 1.48, 42.96], [1.36, 6.92, 42.96], [4.41, 7.15, 42.96], [4.74, 1.24, 42.96], [2.99, 11.27, 42.72], [0.05, 8.47, 42.72], [3.1, 5.6, 42.73], [6.04, 2.8, 42.72], [1.52, 9.87, 42.56], [4.56, 4.19, 42.56], [1.52, 4.2, 42.38], [4.57, 9.87, 42.38], [2.71, 2.79, 40.67], [0.34, 5.61, 40.67], [5.76, 11.28, 40.67], [3.39, 8.46, 40.66], [2.88, 5.94, 40.67], [0.16, 2.45, 40.67], [5.93, 8.13, 40.67], [3.21, 0.27, 40.67], [1.52, 4.2, 38.96], [4.57, 9.87, 38.96], [1.52, 9.87, 38.78], [4.57, 4.19, 38.77], [0.05, 8.47, 38.61], [2.99, 11.27, 38.61], [6.04, 2.8, 38.61], [3.1, 5.6, 38.61], [1.35, 6.92, 38.37], [1.69, 1.48, 38.37], [4.74, 1.24, 38.37], [4.4, 7.15, 38.37], [2.74, 2.71, 36.54], [0.31, 5.69, 36.54], [5.79, 0.02, 36.54], [3.36, 8.38, 36.54], [2.75, 5.31, 36.54], [0.3, 3.09, 36.54], [5.79, 8.76, 36.54], [3.35, 10.98, 36.54], [1.69, 1.48, 34.71], [1.36, 6.92, 34.71], [4.41, 7.15, 34.71], [4.74, 1.24, 34.71], [2.99, 11.27, 34.47], [0.05, 8.47, 34.47], [3.1, 5.6, 34.47], [6.04, 2.8, 34.47], [1.52, 9.87, 34.31], [4.56, 4.19, 34.3], [1.52, 4.2, 34.13], [4.57, 9.87, 34.12], [2.71, 2.79, 32.41], [0.34, 5.61, 32.41], [5.76, 11.28, 32.41], [3.39, 8.46, 32.41], [2.88, 5.94, 32.41], [0.16, 2.45, 32.41], [5.93, 8.13, 32.41], [3.21, 0.27, 32.41], [1.52, 4.2, 30.7], [4.57, 9.87, 30.7], [1.6, 9.76, 30.27], [4.49, 4.08, 30.27], [6.07, 8.43, 30.37], [2.99, 11.31, 30.32], [0.03, 2.76, 30.37], [3.1, 5.64, 30.31], [1.37, 6.92, 30.11], [1.64, 1.4, 30.31], [4.72, 1.25, 30.1], [4.46, 7.07, 30.32], [3.27, 2.98, 28.29], [0.37, 5.68, 28.29], [5.72, 0.0, 28.29], [2.83, 8.65, 28.29], [2.75, 5.32, 28.21], [0.46, 2.88, 28.31], [5.63, 8.55, 28.31], [3.35, 10.98, 28.21], [1.36, 1.22, 25.84], [1.4, 6.98, 26.65], [4.73, 6.9, 25.84], [4.68, 1.32, 26.66], [3.03, 11.28, 25.99], [6.05, 8.48, 26.42], [3.06, 5.61, 25.99], [0.04, 2.81, 26.42], [1.57, 9.78, 26.64], [4.54, 4.12, 26.65], [1.29, 4.33, 25.73], [4.82, 10.01, 25.74]], "relaxed_positions_A": [[6.09, 11.34, 6.83], [6.09, 5.68, 6.83], [4.25, 2.83, 6.87], [1.86, 8.5, 6.87], [4.21, 1.04, 6.76], [1.87, 10.29, 6.78], [1.88, 6.71, 6.77], [4.22, 4.62, 6.77], [3.05, 11.35, 8.33], [3.05, 5.67, 8.33], [0.94, 2.84, 8.47], [5.14, 8.51, 8.47], [0.99, 1.04, 8.43], [5.1, 10.31, 8.43], [5.1, 6.71, 8.43], [0.99, 4.64, 8.43], [6.09, 0.0, 10.22], [6.09, 5.67, 10.22], [4.07, 2.84, 10.16], [2.03, 8.51, 10.16], [4.06, 1.02, 10.18], [2.03, 10.32, 10.18], [2.03, 6.69, 10.18], [4.06, 4.65, 10.18], [3.05, 0.0, 11.94], [3.05, 5.67, 11.94], [1.02, 2.84, 11.94], [5.08, 8.51, 11.94], [1.02, 1.02, 11.94], [5.08, 10.32, 11.94], [5.08, 6.7, 11.94], [1.02, 4.65, 11.94], [6.09, 0.0, 13.7], [6.09, 5.67, 13.7], [4.06, 2.84, 13.7], [2.03, 8.51, 13.7], [4.06, 1.02, 13.7], [2.03, 10.32, 13.7], [2.03, 6.7, 13.7], [4.06, 4.65, 13.7], [3.05, 0.0, 15.46], [3.05, 5.67, 15.46], [1.02, 2.84, 15.46], [5.08, 8.51, 15.46], [1.02, 1.02, 15.46], [5.08, 10.32, 15.46], [5.08, 6.7, 15.46], [1.02, 4.65, 15.46], [6.09, 0.0, 17.22], [6.09, 5.67, 17.22], [4.06, 2.84, 17.22], [2.03, 8.51, 17.22], [4.06, 1.02, 17.22], [2.03, 10.32, 17.22], [2.03, 6.7, 17.22], [4.06, 4.65, 17.22], [3.05, 0.0, 18.98], [3.05, 5.67, 18.98], [1.02, 2.84, 18.98], [5.08, 8.51, 18.98], [1.02, 1.02, 18.98], [5.08, 10.32, 18.98], [5.08, 6.7, 18.98], [1.02, 4.65, 18.98], [6.1, 0.0, 20.75], [0.0, 5.68, 20.75], [4.08, 2.84, 20.74], [2.02, 8.51, 20.74], [4.07, 1.03, 20.73], [2.02, 10.31, 20.72], [2.03, 6.71, 20.73], [4.07, 4.64, 20.72], [3.05, 11.35, 22.47], [3.05, 5.67, 22.47], [0.97, 2.84, 22.52], [5.12, 8.51, 22.52], [0.98, 1.03, 22.53], [5.11, 10.32, 22.53], [5.11, 6.7, 22.53], [0.98, 4.65, 22.53], [6.09, -0.0, 24.33], [0.01, 5.68, 24.33], [4.01, 2.82, 24.17], [2.08, 8.49, 24.17], [3.99, 0.99, 24.22], [2.09, 10.33, 24.2], [2.11, 6.66, 24.22], [4.0, 4.65, 24.2], [2.59, 2.54, 48.85], [0.78, 5.71, 49.23], [5.64, 0.18, 48.85], [3.83, 8.36, 49.24], [2.86, 6.41, 48.71], [0.24, 2.33, 48.88], [5.9, 7.66, 48.71], [3.29, 0.39, 48.88], [1.23, 4.52, 47.29], [4.28, 9.54, 47.29], [1.25, 10.07, 47.06], [4.3, 4.0, 47.06], [0.05, 8.42, 46.78], [2.95, 11.18, 46.93], [6.0, 2.89, 46.92], [3.1, 5.65, 46.78], [1.51, 7.13, 46.27], [1.93, 1.69, 46.79], [4.98, 1.03, 46.79], [4.56, 6.94, 46.27], [2.77, 2.67, 44.77], [0.3, 5.68, 44.76], [5.82, 0.05, 44.77], [3.35, 8.4, 44.77], [2.73, 5.19, 44.76], [0.28, 2.97, 44.85], [5.78, 8.88, 44.76], [3.33, 11.1, 44.85], [1.69, 1.48, 42.96], [1.36, 6.92, 42.96], [4.41, 7.15, 42.96], [4.74, 1.24, 42.96], [2.99, 11.27, 42.72], [0.05, 8.47, 42.72], [3.1, 5.6, 42.72], [6.04, 2.79, 42.72], [1.52, 9.87, 42.56], [4.56, 4.19, 42.55], [1.52, 4.2, 42.38], [4.57, 9.87, 42.37], [2.71, 2.79, 40.67], [0.34, 5.61, 40.66], [5.76, 11.28, 40.66], [3.39, 8.46, 40.66], [2.88, 5.94, 40.66], [0.16, 2.45, 40.66], [5.93, 8.13, 40.66], [3.21, 0.27, 40.66], [1.52, 4.2, 38.96], [4.57, 9.87, 38.96], [1.52, 9.87, 38.78], [4.56, 4.19, 38.77], [0.05, 8.47, 38.61], [2.99, 11.27, 38.61], [6.04, 2.8, 38.61], [3.1, 5.6, 38.61], [1.35, 6.92, 38.37], [1.69, 1.48, 38.37], [4.74, 1.24, 38.37], [4.4, 7.15, 38.37], [2.74, 2.71, 36.54], [0.31, 5.69, 36.54], [5.79, 0.02, 36.54], [3.36, 8.38, 36.54], [2.75, 5.31, 36.54], [0.3, 3.09, 36.54], [5.79, 8.76, 36.54], [3.35, 10.98, 36.54], [1.69, 1.48, 34.71], [1.36, 6.92, 34.71], [4.41, 7.15, 34.71], [4.74, 1.24, 34.71], [2.99, 11.27, 34.47], [0.05, 8.47, 34.47], [3.1, 5.6, 34.47], [6.04, 2.79, 34.47], [1.52, 9.87, 34.3], [4.56, 4.19, 34.3], [1.52, 4.2, 34.12], [4.57, 9.87, 34.12], [2.71, 2.79, 32.41], [0.34, 5.61, 32.41], [5.76, 11.28, 32.41], [3.39, 8.46, 32.41], [2.88, 5.94, 32.41], [0.16, 2.45, 32.41], [5.93, 8.13, 32.41], [3.21, 0.27, 32.41], [1.52, 4.2, 30.7], [4.57, 9.87, 30.7], [1.61, 9.75, 30.26], [4.48, 4.08, 30.26], [6.07, 8.43, 30.37], [2.99, 11.31, 30.31], [0.03, 2.76, 30.37], [3.1, 5.63, 30.31], [1.36, 6.92, 30.1], [1.64, 1.4, 30.31], [4.73, 1.25, 30.1], [4.45, 7.08, 30.32], [3.25, 2.95, 28.3], [0.36, 5.66, 28.28], [5.73, -0.01, 28.28], [2.84, 8.63, 28.3], [2.74, 5.31, 28.21], [0.47, 2.9, 28.31], [5.62, 8.57, 28.31], [3.35, 10.98, 28.21], [1.35, 1.21, 25.84], [1.42, 7.0, 26.66], [4.74, 6.89, 25.84], [4.67, 1.33, 26.67], [3.03, 11.28, 26.0], [6.06, 8.48, 26.42], [3.06, 5.6, 26.0], [0.04, 2.81, 26.42], [1.58, 9.78, 26.64], [4.52, 4.11, 26.64], [1.27, 4.34, 25.74], [4.83, 10.02, 25.74]], "largest_force_eV_per_A": 0.023}, "run_times": ["structure search with the learned potential PET-MAD and D3 (208 atoms): 897 s on 16 vCPUs (AMD EPYC).", "r²SCAN+rVV10 potentials and edges of a bulk crystal in our DFT code, 2 runs (8 to 40 atoms): 6 to 16 s each on 16 vCPUs (AMD EPYC, Intel Xeon).", "HSE06 band edges of a bulk crystal in our DFT code (8 atoms): 12 s on 16 vCPUs (AMD EPYC).", "HSE06 band edges of a bulk crystal in our DFT code (40 atoms): 50 s on 60 vCPUs (AMD EPYC).", "r²SCAN+rVV10 relaxation of a slab in our DFT code, 7 runs (88 to 208 atoms): 135 to 1,742 s each on 16 vCPUs (AMD EPYC, Intel Xeon).", "r²SCAN+rVV10 single point of a slab in our DFT code, 7 runs (88 to 208 atoms): 56 to 425 s each on 16 vCPUs (AMD EPYC, Intel Xeon)."]}